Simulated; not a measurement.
{"film": "amorphous In–Zn oxide (In:Zn = 2:1)", "defect": "an oxygen vacancy", "series": "Oxygen vacancies in amorphous In–Zn oxide (In:Zn = 2:1), from site to site", "method": "Plane-wave PAW DFT in our DFT code, at the one k-point (¼, ¼, ¼) and at the film's own fixed lattice. r²SCAN found the structures, with the middle of a smooth cutoff at 330 eV in the searches and then at 540 eV. HSE06, DD-PBE0 and HISS are single points at those structures, at 510 eV. DD-PBE0 has 1/ε∞ = 0.246 of exact exchange, by the film's calculated ε∞, and HISS is a double range-separated hybrid. An even number of electrons was relaxed without spin, and then tested for a lower magnetic state in r²SCAN, but in the hybrids only at saddles with a narrow gap. \"HSE06, relaxed\" is no single point, but has each structure converged again in HSE06. At each charge DFT relaxed starting structures about the site, and for a full shell that stayed there a learned potential proposed more. The lowest form at the site was taken, which needn't be the lowest in the cell. Where hops were searched, it then settled, step by step, into any lower minimum that it reaches with its electrons kept, either over less than 0.2 eV or, if that minimum is no hop away, by a way no higher than its lowest hop. Values are for the settled form unless they say otherwise. A vacancy lies at that O site of the perfect film which is left over when all O are matched to those by the least movement, so it can move while trapped electrons stay on some of the same metals. An ionised one often settles at another site, and its main level then includes that move. Annealing, which wasn't done, would let an ionised one find lower sites and the glass close up further about it, and so raise its levels. A hop moves an O or H by over 1.5 Å to another site, or changes what an H is bonded to. It keeps any trapped electrons at every minimum and saddle on its way, and in r²SCAN has a barrier back of at least 0.15 eV. Its barrier is r²SCAN's highest saddle over the start, with no zero-point energy or correction for images. Where it has several, those within 0.1 eV of that one were tested too, and some lower ones, as where its prefactor is large. Its rate adds the waiting time over any of them that lengthens the wait by a quarter or more in some method. An untested one may still be the slowest. A rate is along that one way, and counts no time in any minimum but the start. A hop's end may fall further. A single hop may be undone, so these aren't the activation energies of diffusion. Climbing-image nudged elastic bands (NEBs) ran towards the likeliest neighbouring minima. A saddle was sought at each hump, and any that converged was relaxed down both sides, until saddles, or NEBs with no hump, joined the two ends, or a few rounds had run. The lowest hops found are given, with each sort of end in turn. Rates are from harmonic transition-state theory with quantum modes and no thermal expansion, times Skodje and Truhlar's tunnelling factor for a parabolic barrier. A prefactor is one saddle's rate divided by exp(−barrier/kT), so it includes the zero-point energy, which the barrier leaves out. Every method's rate has r²SCAN's prefactor, in which any other mode within 15 cm⁻¹ of zero counts as 15. The modes are the whole cell's, at the lower cutoff. Structures and charges are r²SCAN's. In, Ga and Zn count as bonded to O within 2.65, 2.35 and 2.5 Å, and to H within 2.45, 2.2 and 2.25. A bond to O is broken or made if it passes that by 0.15 Å on both sides. Coordinates are in Å from the O, the vacant site, the H or the middle of two H.", "film's_making": "The film is modelled by 8 cubic, periodic and stoichiometric cells of 168 atoms, with no surface and no hydrogen of their own. A learned potential cooled each from a melt, at 30 K/ps from 1,900 to 700 K, at no pressure. Most compositions were cooled more slowly, but those like this one then tend to crystallise. r²SCAN relaxed the cells to zero pressure, though a cube keeps a shear stress of about 1 GPa, and aged them: it put a vacancy (neutral, and +2) or a proton at each O, or a hydride beside each metal atom, relaxed, undid that and relaxed again, and kept any form that was over 0.04 eV lower with no O–O or metal–metal bond. A wider search can still find lower ones. A sputtered or ALD film isn't made so, and its structure may differ.", "known_errors": "At 34 sites r²SCAN's search was repeated with twice the effort and another seed. Of their 50 lowest barriers, 37 stayed within 0.05 eV. The rest moved by a median of 24%, and three several-fold, mostly as the defect began in another form. At the full cutoff and with opposite finite differences, 12 hops' r²SCAN prefactors moved by 0.08 of a decade (root mean square; 20%), but the harmonic approximation itself wasn't tested. Converged again in cells eight times as large, in r²SCAN at the lower cutoff, 61 barriers moved by 0.10 eV (root mean square; 12% of their mean), and most where the defect rearranges the film widely. Nine more had saddles whose filled level lay over r²SCAN's conduction edge or within 0.3 eV of it, and at least four of those ionised. Even with their electrons kept at the defect, the nine fell by 25% on average (17% in HSE06 at those structures), and two by over 75%. At the same structures, 31 r²SCAN barriers differed in VASP by 0.05 eV (root mean square; 6%). Against the RPA at the same structures, 36 barriers of defects with H were on average 12% lower in r²SCAN, and 7 to 8% in HSE06 and DD-PBE0, while HISS's scattered by 12%. For 24 of bare vacancies, the root mean square difference was 5% in HSE06 and DD-PBE0, 10% in r²SCAN and 14% in HISS. ", "lab_check": "We found no measured barrier or rate that is known to be this defect's, so these values are unchecked. Models of films' anneals and transistors' drift that were built on like calculations have missed their tests against measurements.", "cell": {"atoms": "In48 Zn24 O96", "side_Å": 13.02, "film's_density_g/cm³": 6.48}, "site": "cell 4, site 82 (In2Zn2), an O that was chosen at random, apart from its cell's others", "charges": [{"charge": "+2", "start": {"vacant_O_site_in_the_perfect_film,_which_isn't_the_chosen_one": {"its_metals_(and_how_many_O_each_has)": "In at 2.09 Å (4 O), In at 2.10 Å (5 O), In at 2.11 Å (6 O)", "Bader_charge_e": -1.25, "electron's_potential_energy_over_the_mean_at_O_eV": 0.21}}, "search": "19 relaxations at neighbouring places, 49 NEBs and 42 saddles", "hops": [{"hop": "the vacancy moves", "saddles_on_the_way": 3, "at_the_highest": "a rearrangement on the way", "film's_change": {"furthest_move": "O by 2.19 Å", "move_over_0.5_Å": "13 O, 1 Zn and 2 In", "bonds_broken": "9 In–O and 3 Zn–O", "bonds_made": "4 In–O and 3 Zn–O"}, "saddle": {"its_unstable_mode_moves_most": "O", "moving_O's_metals": "In at 2.08 Å (5 O), In at 2.09 Å (6 O), In at 2.58 Å (5 O)", "atoms_within_3.5_Å_of_the_moving_O_xyz": "O 0.00 0.00 0.00; In -1.47 0.07 1.47; In -1.09 -0.52 -1.71; In 0.45 -2.47 0.62; O 2.16 -1.54 -0.21; In 2.66 0.59 0.01; O -0.32 -1.52 2.42; O -2.95 -0.07 -0.06; O -1.09 1.46 -2.47; Zn 0.68 2.29 2.02; O 0.59 -1.20 -2.89; O -0.79 -2.91 -1.01; O 2.32 1.02 2.00; Zn -0.01 2.96 -1.34; O -1.32 2.07 2.17", "imaginary_wavenumber_cm⁻¹": 76}, "end": {"metals_about_the_emptied_site": "In2Zn2"}, "end_over_the_start_eV": {"r²SCAN": 0.37, "HSE06": 0.06, "DD-PBE0": 0.07, "HISS": -0.29, "HSE06, relaxed": 0.06}, "barrier_eV": {"r²SCAN": 0.54, "HSE06": 0.49, "DD-PBE0": 0.5, "HISS": 0.51}, "barrier's_range_across_methods": {"eV": 0.05, "percent_of_their_mean": 9}, "zero-point_change_eV": 0.0, "other_saddles_that_slow_it": [{"over_r²SCAN's_highest_eV": {"r²SCAN": -0.01, "HSE06": -0.21, "DD-PBE0": -0.2, "HISS": -0.49}, "imaginary_wavenumber_cm⁻¹": 48, "zero-point_change_eV": 0.08, "prefactor_THz": {"100 °C": 0.046, "250 °C": 0.067, "400 °C": 0.078}}, {"over_r²SCAN's_highest_eV": {"r²SCAN": -0.05, "HSE06": -0.29, "DD-PBE0": -0.29, "HISS": -0.63}, "imaginary_wavenumber_cm⁻¹": 96, "zero-point_change_eV": 0.09, "prefactor_THz": {"100 °C": 0.13, "250 °C": 0.2, "400 °C": 0.24}}], "rates": {"100 °C": {"prefactor_THz": 2.6, "log10_of_the_rate_per_second": {"r²SCAN": 3.5, "HSE06": 5.7, "DD-PBE0": 5.6, "HISS": 5.5}, "range_in_decades": 2.2}, "250 °C": {"prefactor_THz": 2.6, "log10_of_the_rate_per_second": {"r²SCAN": 5.7, "HSE06": 7.5, "DD-PBE0": 7.5, "HISS": 7.5}, "range_in_decades": 1.9}, "400 °C": {"prefactor_THz": 2.7, "log10_of_the_rate_per_second": {"r²SCAN": 6.8, "HSE06": 8.4, "DD-PBE0": 8.4, "HISS": 8.6}, "range_in_decades": 1.8}}, "notes": ["At the saddle, relaxing in HSE06 led to another structure, with a move of 0.6 Å, so that has no value.", "Its rates count the other saddles given too, while the barrier and the prefactor beside them are those of r²SCAN's highest alone. A height over it is from single points at both saddles, as the search left them, with spin tested only at a narrow gap."]}, {"hop": "the vacancy moves", "saddles_on_the_way": 2, "at_the_highest": "a rearrangement on the way", "film's_change": {"furthest_move": "O by 1.72 Å", "move_over_0.5_Å": "9 O and 2 In", "bonds_broken": "7 In–O and 3 Zn–O", "bonds_made": "6 In–O and 1 Zn–O"}, "saddle": {"its_unstable_mode_moves_most": "O", "moving_O's_metals": "In at 2.03 Å (5 O), In at 2.08 Å (4 O), In at 2.63 Å (6 O)", "atoms_within_3.5_Å_of_the_moving_O_xyz": "O 0.00 0.00 0.00; In 0.63 1.37 1.36; In 0.49 0.57 -1.94; In -2.59 -0.32 -0.26; O -1.48 -0.35 -2.18; In 2.09 -1.84 0.01; O 0.88 -2.32 -1.55; O 2.13 2.38 0.07; O -2.12 -2.43 -0.08; O -0.97 1.11 2.90; O 1.81 0.22 2.70; In -1.24 -2.51 -2.04", "imaginary_wavenumber_cm⁻¹": 144}, "end": {"metals_about_the_emptied_site": "In2Zn"}, "end_over_the_start_eV": {"r²SCAN": 0.45, "HSE06": 0.3, "DD-PBE0": 0.31, "HISS": 0.05, "HSE06, relaxed": 0.31}, "barrier_eV": {"r²SCAN": 0.68, "HSE06": 0.57, "DD-PBE0": 0.58, "HISS": 0.39, "HSE06, relaxed": 0.57}, "barrier's_range_across_methods": {"eV": 0.29, "percent_of_their_mean": 52}, "zero-point_change_eV": 0.08, "rates": {"100 °C": {"prefactor_THz": 0.043, "log10_of_the_rate_per_second": {"r²SCAN": 1.5, "HSE06": 2.9, "DD-PBE0": 2.8, "HISS": 5.4, "HSE06, relaxed": 2.9}, "range_in_decades": 3.9}, "250 °C": {"prefactor_THz": 0.061, "log10_of_the_rate_per_second": {"r²SCAN": 4.3, "HSE06": 5.2, "DD-PBE0": 5.2, "HISS": 7.1, "HSE06, relaxed": 5.3}, "range_in_decades": 2.8}, "400 °C": {"prefactor_THz": 0.071, "log10_of_the_rate_per_second": {"r²SCAN": 5.8, "HSE06": 6.5, "DD-PBE0": 6.5, "HISS": 7.9, "HSE06, relaxed": 6.5}, "range_in_decades": 2.2}}}, {"hop": "the vacancy moves", "saddles_on_the_way": 2, "film's_change": {"furthest_move": "O by 1.91 Å", "move_over_0.5_Å": "11 O, 1 Zn and 3 In", "bonds_broken": "7 In–O and 3 Zn–O", "bonds_made": "4 In–O and 4 Zn–O"}, "saddle": {"its_unstable_mode_moves_most": "O", "moving_O's_metals": "In at 2.01 Å (5 O), In at 2.06 Å (5 O)", "atoms_within_3.5_Å_of_the_moving_O_xyz": "O 0.00 0.00 0.00; In -0.55 1.93 0.17; In 1.36 -1.31 -0.82; O 1.02 2.53 -1.38; In -0.17 1.29 -2.80; O -1.79 1.58 2.00; O -2.22 1.95 -1.09; O 0.25 -2.01 -2.42; O 2.88 0.13 -1.42; O 1.75 -2.57 0.84; In -0.73 0.25 3.27; In -3.29 0.18 -1.18", "imaginary_wavenumber_cm⁻¹": 128}, "end": {"metals_about_the_emptied_site": "In4"}, "end_over_the_start_eV": {"r²SCAN": 0.37, "HSE06": 0.14, "DD-PBE0": 0.15, "HISS": -0.1, "HSE06, relaxed": 0.15}, "barrier_eV": {"r²SCAN": 0.83, "HSE06": 0.65, "DD-PBE0": 0.66, "HISS": 0.5, "HSE06, relaxed": 0.65}, "barrier's_range_across_methods": {"eV": 0.34, "percent_of_their_mean": 51}, "zero-point_change_eV": 0.05, "rates": {"100 °C": {"prefactor_THz": 0.53, "log10_of_the_rate_per_second": {"r²SCAN": 0.5, "HSE06": 2.9, "DD-PBE0": 2.8, "HISS": 5.0, "HSE06, relaxed": 2.9}, "range_in_decades": 4.6}, "250 °C": {"prefactor_THz": 0.7, "log10_of_the_rate_per_second": {"r²SCAN": 3.8, "HSE06": 5.5, "DD-PBE0": 5.4, "HISS": 7.1, "HSE06, relaxed": 5.6}, "range_in_decades": 3.3}, "400 °C": {"prefactor_THz": 0.78, "log10_of_the_rate_per_second": {"r²SCAN": 5.6, "HSE06": 7.0, "DD-PBE0": 6.9, "HISS": 8.2, "HSE06, relaxed": 7.0}, "range_in_decades": 2.5}}}]}], "note_on_the_runs": "A run of rough relaxations has up to four, with the time of all and the steps of the longest.", "run_times": ["rough r²SCAN relaxations of a search, in our DFT code, 4 runs (167 atoms): 118 to 566 s each on 4 vCPUs (AMD EPYC).", "rough r²SCAN bands, with their saddles and descents, in our DFT code, 49 runs (167 atoms): 110 to 955 s each on 8 vCPUs (AMD EPYC, Intel Xeon).", "rough r²SCAN relaxations of a search, in our DFT code, 3 runs (167 atoms): 199 to 253 s each on 8 vCPUs (AMD EPYC).", "r²SCAN saddle search and single point, in our DFT code, 3 runs (167 atoms): 223 to 240 s each on 8 vCPUs (AMD EPYC).", "single points in HSE06, DD-PBE0, HISS, with the search for lower states, in our DFT code, 5 runs (167 atoms): 37 to 46 s each on one H200.", "HSE06 saddle search and single point, in our DFT code, 3 runs (167 atoms): 25 to 72 s each on one H200.", "r²SCAN relaxation and single point, in our DFT code, 3 runs (167 atoms): 176 to 206 s each on 8 vCPUs (AMD EPYC).", "single points in HSE06, DD-PBE0, HISS, with the search for lower states, in our DFT code (167 atoms): 43 s on one H100.", "HSE06 relaxation and single point, in our DFT code (167 atoms): 23 s on one H200.", "the whole cell's rough r²SCAN force constants, by finite differences, in our DFT code, 4 runs (167 atoms): 168 to 209 s each on one H200.", "HSE06 relaxation and single point, in our DFT code, 2 runs (167 atoms): 21 to 24 s each on one H100.", "the whole cell's rough r²SCAN force constants, by finite differences, in our DFT code, 3 runs (167 atoms): 180 to 230 s each on one H100.", "single points in r²SCAN, HSE06, DD-PBE0, HISS, with the search for lower states, in our DFT code, 5 runs (167 atoms): 40 to 56 s each on one H100."]}